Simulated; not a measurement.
{"material": "Cmcm YSi(010) on P3m1 CuScS₂(11-20)", "family": "metals on semiconductors and insulators", "design": {"substrate": "CuScS2", "film": "YSi", "fit": 1}, "method": "One abrupt interface between two stoichiometric slabs in vacuum, at 0 K, with the film strained to the substrate. Indices are on the axes of each space group's standard setting. Each crystal was relaxed beforehand in r²SCAN+rVV10 in VASP. The learned potential PET-MAD ranked its faces and endings, and with D3 chose the arrangement, and but for magnetic metals and some other magnets set the film's thinning and inner displacements and each slab's far face, which DFT holds as they are. r²SCAN+rVV10 in our DFT code (PAW, 480 eV, dipole correction) relaxed up to 6 Å on each side of the interface, and the same atoms of each slab alone, for up to three pairs of endings. The values are those of the pair with the highest work of separation less the cost of its two cuts, which is the potential's less what the bare slabs gain in DFT. Band edges are those of the unstrained bulk crystals in HSE06, plus any spin–orbit shift from r²SCAN in VASP, lined up by the atoms' potentials in each slab's middle, and followed to the interface along any field there.", "check_against_measurements": {"summary": "The barriers were compared with published measurements on 249 pairs, whatever face was measured and with a pair's two barriers related by its measured gap, and were 0.45 eV off for electrons and 0.53 for holes (root mean square), with the largest misses on wide gaps. Their differences between two substrates under one metal beat predicting none, though for electrons only narrowly without the gaps of over 5 eV, but those between two metals on one substrate didn't: they were 0.44 eV off against 0.38, though 70% of those measured at 0.2 eV or more had the right sign. The works were compared with those of 62 pairs, mostly from liquid drops on ceramics or glass and then raised by 28% (the median by which the solid metals' calculated surface energies exceed their liquids' measured surface tensions), and were 0.76 J/m² too high on average, most of all on nitrides, SiC and diamond, and their differences were worse than predicting none (1.04 against 0.54 J/m²). The dipole is unchecked. Where two metals' barriers were calculated to differ by 0.65 eV or more, the measured difference was typically a third of that, so a ranking of metals is the calculation's, and may not hold in real contacts. The 25 electron barriers that were calculated at 0.6 eV or less, with 1.5 eV or more for holes, were 0.5 eV too low on average. About a fifth of the library was added after this comparison: most of its magnets, ordered alloys and semimetals, every crystal of over 24 atoms, and those with Pr, Nd or a noble gas. Eleven electron barriers with those metals, seven of them Cr's, were then 0.77 eV off, or 0.43 without Cr on BN, which was 2.2 eV too low. Three more were stopped unfinished.", "properties": {"electron barrier": {"bar": "missed, with an error in a change of substrate of 0.63 eV, against a bar of 0.40 and 1.31 for predicting no change", "least_change_taken_as_resolved": "0.65 eV"}, "hole barrier": {"bar": "missed, with an error in a change of substrate of 0.80 eV, against a bar of 0.40 and 1.71 for predicting no change", "least_change_taken_as_resolved": "0.8 eV"}}, "failed": {"a barrier's change between two metals on one substrate": "an error of 0.44 eV, against a bar of 0.40 and 0.38 for predicting no change", "work of separation": "an error in a change of 1.04 J/m², against a bar of 0.45 and 0.54 for predicting no change"}}, "known_limit": "Against measurements of liquid metals on crystals with a gap, this method's works of separation did worse than predicting no change. They are those of ideal, clean faces, and can be many times the measured ones, above all on diamond, SiC and nitrides.", "warnings": ["Nothing tests how far the two crystals would react in time, or whether this interface could be grown. Other faces, endings or oxygen contents can give very different values."], "substrate": {"formula": "CuScS2", "space_group": "P3m1", "lattice_lengths_A": [3.725, 3.725, 5.982], "face": "(11-20)", "cells_in_the_ending": 1, "outer_planes_before_relaxing": "CuScS₂, CuScS₂ at 1.9 Å", "on_the_relaxed_bare_face": "each element's outermost atom lies at a depth of 0.0 Å for S, 0.4 Å for Sc and 0.6 Å for Cu", "hse06_gap_eV": 1.85, "r2scan_rvv10_gap_without_spin_orbit_coupling_eV": 1.05, "spin_orbit_coupling_included": true, "bare_ionisation_energy_eV": 5.45, "bare_electron_affinity_eV": 3.61}, "film": {"formula": "YSi", "space_group": "Cmcm", "lattice_lengths_A": [4.276, 10.526, 3.837], "face": "(010)", "cells_in_the_ending": 1, "outer_planes_before_relaxing": "Y, Si at 0.7 Å, Si at 2.3 Å, Y at 3.0 Å", "on_the_relaxed_bare_face": "each element's outermost atom lies at a depth of 0.0 Å for Y and 0.6 Å for Si", "note": "The lattice lengths are the unstrained crystal's, and the bare levels the strained film's.", "bare_work_function_eV": 2.47}, "fit": "7 cells of YSi(010) on 3 of CuScS₂(11-20), with [102] along [1-101], in 115.8 Å² and 228 atoms; the film is strained by +2.4% and −1.5% in the plane and +0.0% along its normal", "values": {"electron_barrier_eV": 0.36, "hole_barrier_eV": 1.49, "work_of_separation_J_per_m2": 1.32, "shortest_distance_across_A": 2.29, "interface_dipole_eV": -1.49}, "standard_errors": {}, "definitions": {"electron_barrier_eV": "The substrate's conduction edge less the Fermi level.", "hole_barrier_eV": "The Fermi level less the substrate's valence edge.", "work_of_separation_J_per_m2": "The energy to part the interface into two relaxed slabs, with the film still strained.", "shortest_distance_across_A": "The shortest distance between an atom of the substrate and one of the film.", "interface_dipole_eV": "How far joining raises the film's levels against the substrate's, from where a common vacuum level puts them."}, "search": ["the learned potential PET-MAD, with D3's dispersion, relaxed 32 placings, and has a work of separation of 1.48 J/m² for this one", "CuScS₂ ends, before relaxing and in one cell of its face, in CuScS₂, CuScS₂ at 1.9 Å", "YSi ends, before relaxing and in one cell of its face, in Y, Si at 0.7 Å, Si at 2.3 Å, Y at 3.0 Å"], "other_endings": [], "bonding": "shortest distance across 2.29 Å (Si–Cu, the film's atom first); contacts within 1.17 times their covalent radii and 0.7 Å of both atoms' shortest: Si–Cu 0.9 per nm² at 2.29 Å, Y–S 8.6 per nm² at 2.68–3.38 Å, Y–Cu 2.6 per nm² at 2.91–3.27 Å, Y–Sc 4.3 per nm² at 3.23–3.65 Å", "structure": {"cell_A": [[5.982, 6.451, 0.0], [-11.965, 6.451, 0.0], [0.0, 0.0, 50.4]], "symbols": "Cu Sc S S Cu Sc S S Cu Sc S S Cu Sc S S Cu Sc S S Cu Sc S S Cu Sc S S Cu Sc S S Cu Sc S S Cu Sc S S Cu Sc S S Cu Sc S S Cu Sc S S Cu Sc S S Cu Sc S S Cu Sc S S Cu Sc S S Cu Sc S S Cu Sc S S Cu Sc S S Cu Sc S S Cu Sc S S Cu Sc S S Cu Sc S S Cu Sc S S Cu Sc S S Cu Sc S S Cu Sc S S Cu Sc S S Cu Sc S S Cu Sc S S Cu Sc S S Cu Sc S S Cu Sc S S Cu Sc S S Cu Sc S S Y Si Si Y Y Si Si Y Y Si Si Y Y Si Si Y Y Si Si Y Y Si Si Y Y Si Si Y Y Si Si Y Y Si Si Y Y Si Si Y Y Si Si Y Y Si Si Y Y Si Si Y Y Si Si Y Y Si Si Y Y Si Si Y Y Si Si Y Y Si Si Y Y Si Si Y Y Si Si Y Y Si Si Y", "substrate_atoms": 144, "positions_from_the_learned_potential_A": [[-5.75, 3.69, 7.65], [-2.44, 7.5, 7.44], [-3.74, 9.51, 6.99], [-7.01, 5.47, 7.07], [-0.11, 6.39, 8.94], [-2.48, 10.71, 8.82], [-3.84, 6.4, 9.08], [-0.86, 8.62, 8.99], [-6.02, 3.25, 10.88], [-2.45, 7.52, 10.92], [-3.77, 9.68, 10.84], [-6.91, 5.38, 10.87], [-0.07, 6.45, 12.72], [-2.45, 10.75, 12.72], [-3.8, 6.45, 12.72], [-0.9, 8.6, 12.72], [-0.07, 9.68, 14.58], [-2.45, 7.53, 14.58], [-3.8, 9.68, 14.58], [-6.88, 5.38, 14.58], [-0.07, 6.45, 16.44], [-2.45, 10.75, 16.44], [-3.8, 6.45, 16.44], [-0.9, 8.6, 16.44], [-0.07, 9.68, 18.3], [-2.45, 7.53, 18.3], [-3.8, 9.68, 18.3], [-6.88, 5.38, 18.3], [-0.07, 6.45, 20.17], [-2.45, 10.75, 20.17], [-3.8, 6.45, 20.17], [-0.9, 8.6, 20.17], [-0.07, 9.68, 22.03], [-2.45, 7.53, 22.03], [-3.8, 9.68, 22.03], [-6.88, 5.38, 22.03], [-0.05, 6.49, 23.87], [-2.45, 10.76, 23.84], [-3.77, 6.47, 23.95], [-0.88, 8.63, 23.92], [-0.04, 9.66, 25.87], [-2.4, 7.62, 25.77], [-3.76, 9.72, 25.83], [-6.85, 5.41, 25.69], [0.27, 6.81, 27.05], [-2.27, 10.87, 27.49], [-3.62, 6.59, 27.78], [-0.87, 8.63, 27.75], [-5.75, 10.14, 7.65], [-8.43, 7.5, 7.44], [2.24, 3.06, 6.99], [4.95, 5.47, 7.07], [-6.09, 6.39, 8.94], [3.5, 4.26, 8.82], [-9.82, 6.4, 9.08], [-6.84, 8.62, 8.99], [-6.02, 9.7, 10.88], [-8.43, 7.52, 10.92], [2.21, 3.23, 10.84], [-6.91, 11.83, 10.87], [-6.05, 6.45, 12.72], [3.53, 4.3, 12.72], [-9.78, 6.45, 12.72], [-6.88, 8.6, 12.72], [-6.05, 9.68, 14.58], [-8.44, 7.53, 14.58], [2.18, 3.23, 14.58], [-6.88, 11.83, 14.58], [-6.05, 6.45, 16.44], [3.53, 4.3, 16.44], [-9.78, 6.45, 16.44], [-6.88, 8.6, 16.44], [-6.05, 9.68, 18.3], [-8.44, 7.53, 18.3], [2.18, 3.23, 18.3], [-6.88, 11.83, 18.3], [-6.05, 6.45, 20.17], [3.53, 4.3, 20.17], [-9.78, 6.45, 20.17], [-6.88, 8.6, 20.17], [-6.05, 9.68, 22.03], [-8.44, 7.53, 22.03], [2.18, 3.23, 22.03], [-6.88, 11.83, 22.03], [-6.01, 6.48, 23.84], [3.56, 4.29, 23.83], [-9.77, 6.45, 23.91], [-6.88, 8.6, 23.93], [-6.01, 9.58, 25.85], [-8.45, 7.52, 25.78], [2.17, 3.18, 25.77], [-6.8, 11.8, 25.69], [-5.67, 5.44, 27.68], [3.78, 4.23, 27.32], [-9.95, 6.38, 27.78], [-7.01, 8.51, 27.71], [0.23, 3.69, 7.65], [3.54, 7.5, 7.44], [-3.74, 3.06, 6.99], [-1.03, 5.47, 7.07], [5.87, 6.39, 8.94], [-2.48, 4.26, 8.82], [2.14, 6.4, 9.08], [-0.86, 2.17, 8.99], [-0.04, 3.25, 10.88], [3.54, 7.52, 10.92], [-3.77, 3.23, 10.84], [-0.93, 5.38, 10.87], [5.91, 6.45, 12.72], [-2.45, 4.3, 12.72], [2.18, 6.45, 12.72], [-0.9, 2.15, 12.72], [-0.07, 3.23, 14.58], [3.53, 7.53, 14.58], [-3.8, 3.23, 14.58], [-0.9, 5.38, 14.58], [5.91, 6.45, 16.44], [-2.45, 4.3, 16.44], [2.18, 6.45, 16.44], [-0.9, 2.15, 16.44], [-0.07, 3.23, 18.3], [3.53, 7.53, 18.3], [-3.8, 3.23, 18.3], [-0.9, 5.38, 18.3], [5.91, 6.45, 20.17], [-2.45, 4.3, 20.17], [2.18, 6.45, 20.17], [-0.9, 2.15, 20.17], [-0.07, 3.23, 22.03], [3.53, 7.53, 22.03], [-3.8, 3.23, 22.03], [-0.9, 5.38, 22.03], [5.93, 6.47, 23.86], [-2.43, 4.31, 23.79], [2.2, 6.44, 23.92], [-0.89, 2.16, 23.9], [-0.08, 3.25, 25.76], [3.6, 7.47, 25.78], [-3.8, 3.17, 25.65], [-0.89, 5.42, 25.75], [-0.12, 0.52, 28.62], [-2.56, 4.4, 27.33], [2.32, 6.26, 27.65], [-1.05, 2.32, 27.6], [-5.79, 5.64, 43.41], [-7.5, 7.94, 42.82], [-7.93, 6.1, 41.24], [-9.63, 8.4, 40.54], [-7.93, 6.1, 38.24], [-5.36, 7.48, 37.57], [-10.06, 6.56, 35.97], [-7.5, 7.94, 35.29], [-5.79, 5.65, 32.95], [-7.5, 7.95, 32.27], [-7.91, 6.04, 30.75], [-9.51, 8.33, 29.83], [-10.06, 6.56, 43.41], [0.19, 2.41, 42.82], [-0.24, 0.57, 41.24], [-1.94, 2.87, 40.54], [-0.23, 0.57, 38.24], [-9.64, 8.4, 37.57], [3.61, 7.48, 35.97], [0.19, 2.41, 35.29], [-10.04, 6.58, 32.98], [0.22, 2.46, 32.34], [-0.22, 0.57, 30.9], [-1.89, 2.8, 30.13], [3.61, 7.48, 43.41], [-4.08, 3.33, 42.82], [1.47, 7.94, 41.24], [-6.22, 3.79, 40.54], [1.47, 7.94, 38.24], [-1.94, 2.87, 37.57], [-0.66, 8.4, 35.97], [-4.08, 3.34, 35.29], [3.62, 7.49, 33.03], [-4.08, 3.34, 32.36], [1.47, 7.95, 30.86], [-6.18, 3.74, 30.0], [-0.66, 8.4, 43.41], [-2.37, 10.71, 42.82], [-2.8, 8.86, 41.24], [-4.51, 11.17, 40.54], [-2.8, 8.86, 38.24], [-6.22, 3.8, 37.57], [-4.93, 9.32, 35.97], [-2.37, 10.71, 35.29], [-0.7, 8.4, 32.96], [-2.39, 10.7, 32.32], [-2.85, 8.95, 30.71], [-4.56, 11.25, 30.0], [-4.94, 9.33, 43.41], [-6.65, 11.63, 42.82], [-7.07, 9.79, 41.24], [3.18, 5.64, 40.54], [-7.07, 9.79, 38.24], [-4.51, 11.17, 37.57], [2.76, 3.8, 35.97], [-6.64, 11.63, 35.29], [-4.94, 9.3, 32.94], [-6.64, 11.61, 32.36], [-7.08, 9.86, 30.74], [3.17, 5.72, 30.14], [2.76, 3.8, 43.41], [1.05, 6.1, 42.82], [0.62, 4.26, 41.24], [-1.09, 6.56, 40.54], [0.62, 4.26, 38.24], [3.18, 5.64, 37.57], [-1.52, 4.72, 35.97], [1.05, 6.1, 35.29], [2.77, 3.77, 32.99], [1.03, 6.08, 32.33], [0.63, 4.26, 30.74], [-1.17, 6.64, 29.86], [-1.52, 4.72, 43.41], [-3.23, 7.02, 42.82], [-3.65, 5.18, 41.24], [-5.36, 7.48, 40.54], [-3.65, 5.18, 38.24], [-1.09, 6.56, 37.57], [-5.79, 5.64, 35.97], [-3.23, 7.02, 35.29], [-1.52, 4.75, 32.99], [-3.24, 7.01, 32.23], [-3.64, 5.08, 30.73], [-5.41, 7.42, 29.8]], "relaxed_positions_A": [[-5.75, 3.69, 7.65], [-2.44, 7.5, 7.44], [-3.74, 9.51, 6.99], [-7.01, 5.47, 7.07], [-0.11, 6.39, 8.94], [-2.48, 10.71, 8.82], [-3.84, 6.4, 9.08], [-0.86, 8.62, 8.99], [-6.02, 3.25, 10.88], [-2.45, 7.52, 10.92], [-3.77, 9.68, 10.84], [-6.91, 5.38, 10.87], [-0.07, 6.45, 12.72], [-2.45, 10.75, 12.72], [-3.8, 6.45, 12.72], [-0.9, 8.6, 12.72], [-0.07, 9.68, 14.58], [-2.45, 7.53, 14.58], [-3.8, 9.68, 14.58], [-6.88, 5.38, 14.58], [-0.07, 6.45, 16.44], [-2.45, 10.75, 16.44], [-3.8, 6.45, 16.44], [-0.9, 8.6, 16.44], [-0.07, 9.68, 18.3], [-2.45, 7.53, 18.3], [-3.8, 9.68, 18.3], [-6.88, 5.38, 18.3], [-0.07, 6.45, 20.17], [-2.45, 10.75, 20.17], [-3.8, 6.45, 20.17], [-0.9, 8.6, 20.17], [-0.07, 9.68, 22.03], [-2.45, 7.53, 22.03], [-3.8, 9.68, 22.03], [-6.88, 5.38, 22.03], [-0.05, 6.48, 23.88], [-2.46, 10.76, 23.89], [-3.77, 6.47, 23.92], [-0.89, 8.63, 23.89], [-0.06, 9.67, 25.83], [-2.41, 7.62, 25.78], [-3.75, 9.73, 25.84], [-6.86, 5.43, 25.68], [0.31, 6.84, 26.98], [-2.24, 10.9, 27.54], [-3.68, 6.63, 27.71], [-0.86, 8.62, 27.71], [-5.75, 10.14, 7.65], [-8.43, 7.5, 7.44], [2.24, 3.06, 6.99], [4.95, 5.47, 7.07], [-6.09, 6.39, 8.94], [3.5, 4.26, 8.82], [-9.82, 6.4, 9.08], [-6.84, 8.62, 8.99], [-6.02, 9.7, 10.88], [-8.43, 7.52, 10.92], [2.21, 3.23, 10.84], [-6.91, 11.83, 10.87], [-6.05, 6.45, 12.72], [3.53, 4.3, 12.72], [-9.78, 6.45, 12.72], [-6.88, 8.6, 12.72], [-6.05, 9.68, 14.58], [-8.44, 7.53, 14.58], [2.18, 3.23, 14.58], [-6.88, 11.83, 14.58], [-6.05, 6.45, 16.44], [3.53, 4.3, 16.44], [-9.78, 6.45, 16.44], [-6.88, 8.6, 16.44], [-6.05, 9.68, 18.3], [-8.44, 7.53, 18.3], [2.18, 3.23, 18.3], [-6.88, 11.83, 18.3], [-6.05, 6.45, 20.17], [3.53, 4.3, 20.17], [-9.78, 6.45, 20.17], [-6.88, 8.6, 20.17], [-6.05, 9.68, 22.03], [-8.44, 7.53, 22.03], [2.18, 3.23, 22.03], [-6.88, 11.83, 22.03], [-6.02, 6.5, 23.83], [3.54, 4.3, 23.87], [-9.77, 6.45, 23.89], [-6.9, 8.6, 23.9], [-5.99, 9.55, 25.84], [-8.47, 7.53, 25.79], [2.18, 3.21, 25.82], [-6.8, 11.77, 25.66], [-5.63, 5.38, 27.66], [3.86, 4.24, 27.38], [-9.99, 6.37, 27.75], [-6.97, 8.46, 27.64], [0.23, 3.69, 7.65], [3.54, 7.5, 7.44], [-3.74, 3.06, 6.99], [-1.03, 5.47, 7.07], [5.87, 6.39, 8.94], [-2.48, 4.26, 8.82], [2.14, 6.4, 9.08], [-0.86, 2.17, 8.99], [-0.04, 3.25, 10.88], [3.54, 7.52, 10.92], [-3.77, 3.23, 10.84], [-0.93, 5.38, 10.87], [5.91, 6.45, 12.72], [-2.45, 4.3, 12.72], [2.18, 6.45, 12.72], [-0.9, 2.15, 12.72], [-0.07, 3.23, 14.58], [3.53, 7.53, 14.58], [-3.8, 3.23, 14.58], [-0.9, 5.38, 14.58], [5.91, 6.45, 16.44], [-2.45, 4.3, 16.44], [2.18, 6.45, 16.44], [-0.9, 2.15, 16.44], [-0.07, 3.23, 18.3], [3.53, 7.53, 18.3], [-3.8, 3.23, 18.3], [-0.9, 5.38, 18.3], [5.91, 6.45, 20.17], [-2.45, 4.3, 20.17], [2.18, 6.45, 20.17], [-0.9, 2.15, 20.17], [-0.07, 3.23, 22.03], [3.53, 7.53, 22.03], [-3.8, 3.23, 22.03], [-0.9, 5.38, 22.03], [5.93, 6.48, 23.86], [-2.44, 4.31, 23.83], [2.2, 6.44, 23.91], [-0.89, 2.17, 23.9], [-0.07, 3.27, 25.79], [3.61, 7.48, 25.81], [-3.82, 3.16, 25.64], [-0.92, 5.41, 25.75], [-0.17, 0.52, 28.62], [-2.63, 4.42, 27.36], [2.34, 6.25, 27.64], [-1.09, 2.33, 27.6], [-5.81, 5.64, 43.42], [-7.52, 7.94, 42.84], [-7.94, 6.1, 41.25], [-9.65, 8.4, 40.55], [-7.94, 6.1, 38.26], [-5.38, 7.48, 37.58], [-10.08, 6.56, 35.98], [-7.51, 7.94, 35.31], [-5.81, 5.65, 32.97], [-7.52, 7.94, 32.27], [-7.91, 6.03, 30.74], [-9.54, 8.3, 29.83], [-10.08, 6.56, 43.42], [0.18, 2.41, 42.84], [-0.25, 0.57, 41.25], [-1.96, 2.87, 40.55], [-0.25, 0.57, 38.26], [-9.65, 8.4, 37.58], [3.6, 7.48, 35.98], [0.18, 2.41, 35.31], [-10.05, 6.58, 32.99], [0.21, 2.46, 32.36], [-0.22, 0.58, 30.91], [-1.87, 2.83, 30.14], [3.6, 7.48, 43.42], [-4.1, 3.33, 42.84], [1.46, 7.94, 41.25], [-6.23, 3.79, 40.55], [1.46, 7.94, 38.26], [-1.96, 2.87, 37.58], [-0.68, 8.4, 35.98], [-4.1, 3.34, 35.31], [3.6, 7.49, 33.04], [-4.09, 3.34, 32.37], [1.46, 7.96, 30.85], [-6.18, 3.74, 30.01], [-0.68, 8.4, 43.42], [-2.39, 10.71, 42.84], [-2.81, 8.86, 41.25], [-4.52, 11.17, 40.55], [-2.81, 8.86, 38.26], [-6.23, 3.8, 37.58], [-4.95, 9.32, 35.98], [-2.39, 10.71, 35.31], [-0.71, 8.4, 32.97], [-2.41, 10.7, 32.33], [-2.88, 8.93, 30.7], [-4.59, 11.26, 30.0], [-4.95, 9.33, 43.42], [-6.66, 11.63, 42.84], [-7.09, 9.79, 41.25], [3.17, 5.64, 40.55], [-7.09, 9.79, 38.26], [-4.52, 11.17, 37.58], [2.74, 3.79, 35.98], [-6.66, 11.63, 35.31], [-4.95, 9.29, 32.95], [-6.67, 11.61, 32.36], [-7.13, 9.84, 30.71], [3.12, 5.73, 30.15], [2.74, 3.8, 43.42], [1.03, 6.1, 42.84], [0.6, 4.26, 41.25], [-1.1, 6.56, 40.55], [0.6, 4.26, 38.26], [3.17, 5.64, 37.58], [-1.53, 4.72, 35.98], [1.03, 6.1, 35.31], [2.75, 3.77, 33.01], [1.03, 6.09, 32.35], [0.62, 4.26, 30.75], [-1.17, 6.62, 29.89], [-1.53, 4.72, 43.42], [-3.24, 7.02, 42.84], [-3.67, 5.18, 41.25], [-5.38, 7.48, 40.55], [-3.67, 5.18, 38.26], [-1.1, 6.56, 37.58], [-5.8, 5.64, 35.98], [-3.24, 7.02, 35.31], [-1.52, 4.75, 33.02], [-3.25, 7.02, 32.24], [-3.63, 5.09, 30.73], [-5.42, 7.4, 29.8]], "largest_force_eV_per_A": 0.029}, "run_times": ["structure search with the learned potential PET-MAD and D3 (228 atoms): 423 s on 16 vCPUs (AMD EPYC).", "r²SCAN+rVV10 potentials and edges of a bulk crystal in our DFT code (4 atoms): 6 s on 16 vCPUs (AMD EPYC).", "HSE06 band edges of a bulk crystal in our DFT code (4 atoms): 11 s on 16 vCPUs (Intel Xeon).", "r²SCAN+rVV10 relaxation of a slab in our DFT code, 2 runs (144 to 228 atoms): 184 to 911 s each on 16 vCPUs (AMD EPYC).", "r²SCAN+rVV10 single point of a slab in our DFT code (228 atoms): 439 s on 60 vCPUs (Intel Xeon).", "r²SCAN+rVV10 single point of a slab in our DFT code (144 atoms): 758 s on 16 vCPUs (Intel Xeon).", "r²SCAN+rVV10 relaxation of a slab in our DFT code (84 atoms): 118 s on 16 vCPUs (AMD EPYC).", "r²SCAN+rVV10 single point of a slab in our DFT code (84 atoms): 209 s on 16 vCPUs (AMD EPYC)."]}